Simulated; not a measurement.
{"material": "R-3m BaTiF₆(01-12) on F-43m CdS(110)", "family": "junctions of semiconductors and insulators", "design": {"substrate": "CdS F-43m", "film": "BaTiF6", "fit": 1}, "method": "One abrupt interface between two stoichiometric slabs in vacuum, at 0 K, with the film strained to the substrate. Indices are on the axes of each space group's standard setting. Each crystal was relaxed beforehand in r²SCAN+rVV10 in VASP. The learned potential PET-MAD ranked its faces and endings, and with D3 chose the arrangement, and but for magnetic metals and some other magnets set the film's thinning and inner displacements and each slab's far face, which DFT holds as they are. r²SCAN+rVV10 in our DFT code (PAW, 480 eV, dipole correction) relaxed up to 6 Å on each side of the interface, and the same atoms of each slab alone, for up to three pairs of endings. The values are those of the pair with the highest work of separation less the cost of its two cuts, which is the potential's less what the bare slabs gain in DFT. Band edges are those of the unstrained bulk crystals in HSE06, plus any spin–orbit shift from r²SCAN in VASP, lined up by the atoms' potentials in each slab's middle, and followed to the interface along any field there.", "check_against_measurements": {"summary": "The valence offsets were compared with published measurements on 103 pairs, whatever face was measured, and the conduction offsets on 40, many of them derived from measured gaps. They were 0.91 and 0.93 eV off (root mean square). Half of the valence offsets were within 0.38 eV, but 19 missed by over 1 eV, and the worst by 3.9 eV. Sorted afterwards, those with a face that is said to be made neutral by a partly filled plane, or with a warning of a field, did no better than predicting no change, and those with a gap of over 6 eV were about 1.2 eV off. The work and the dipole are unchecked. About a fifth of the library was added after this comparison: most of its magnets, ordered alloys and semimetals, every crystal of over 24 atoms, and those with Pr, Nd or a noble gas.", "properties": {"valence offset": {"bar": "missed, with a mean error in a change of 0.92 eV, against a bar of 0.35 and 1.76 for predicting no change", "least_change_taken_as_resolved": "0.95 eV"}, "conduction offset": {"bar": "missed, with a mean error in a change of 0.70 eV, against a bar of 0.35 and 1.42 for predicting no change", "least_change_taken_as_resolved": "0.95 eV"}}}, "known_limit": "Our DFT code often warns that a k-mesh, which is shifted off Γ, lacks the crystal's symmetry. For 107 bulk crystals with that warning, the HSE06 gaps were within 0.1 eV of VASP's. Its effect on the slabs is untested.", "warnings": ["Nothing tests how far the two crystals would react in time, or whether this interface could be grown. Other faces, endings or oxygen contents can give very different values."], "substrate": {"formula": "CdS", "space_group": "F-43m", "lattice_lengths_A": [5.862, 5.862, 5.862], "face": "(110)", "cells_in_the_ending": 1, "outer_planes_before_relaxing": "CdS, CdS at 2.1 Å", "on_the_relaxed_bare_face": "each element's outermost atom lies at a depth of 0.0 Å for S and 0.7 Å for Cd", "hse06_gap_eV": 2.11, "r2scan_rvv10_gap_without_spin_orbit_coupling_eV": 1.5, "spin_orbit_coupling_included": true, "bare_ionisation_energy_eV": 6.7, "bare_electron_affinity_eV": 4.59}, "film": {"formula": "BaTiF6", "space_group": "R-3m", "lattice_lengths_A": [7.346, 7.346, 7.177], "face": "(01-12)", "cells_in_the_ending": 1, "outer_planes_before_relaxing": "F, F₂ at 1.1 Å, BaTi at 1.7 Å, F₂ at 2.3 Å", "on_the_relaxed_bare_face": "each element's outermost atom lies at a depth of 0.0 Å for F, 1.6 Å for Ti and 1.9 Å for Ba", "note": "The lattice lengths are the unstrained crystal's, and the bare levels the strained film's.", "hse06_gap_eV": 6.64, "r2scan_rvv10_gap_without_spin_orbit_coupling_eV": 4.98, "spin_orbit_coupling_included": true, "bare_ionisation_energy_eV": 10.33, "bare_electron_affinity_eV": 3.69}, "fit": "2 cells of BaTiF₆(01-12) on 3 of CdS(110), with [2-1-10] along [1-1-2], in 72.9 Å² and 162 atoms; the film is strained by +4.3% and −2.3% in the plane and −1.0% along its normal", "values": {"valence_offset_eV": -4.04, "conduction_offset_eV": 0.48, "work_of_separation_J_per_m2": 0.36, "shortest_distance_across_A": 2.3, "interface_dipole_eV": -0.41, "alignment": "straddling (type I), with the lower conduction edge in CdS and the higher valence edge in CdS"}, "standard_errors": {}, "definitions": {"valence_offset_eV": "The film's valence edge less the substrate's.", "conduction_offset_eV": "The film's conduction edge less the substrate's.", "work_of_separation_J_per_m2": "The energy to part the interface into two relaxed slabs, with the film still strained.", "shortest_distance_across_A": "The shortest distance between an atom of the substrate and one of the film.", "interface_dipole_eV": "How far joining raises the film's levels against the substrate's, from where a common vacuum level puts them."}, "search": ["the learned potential PET-MAD, with D3's dispersion, relaxed 32 placings, and has a work of separation of 0.39 J/m² for this one", "CdS ends, before relaxing and in one cell of its face, in CdS, CdS at 2.1 Å", "BaTiF₆ ends, before relaxing and in one cell of its face, in F, F₂ at 1.1 Å, BaTi at 1.7 Å, F₂ at 2.3 Å"], "other_endings": [], "bonding": "shortest distance across 2.30 Å (F–Cd, the film's atom first); contacts within 1.17 times their covalent radii and 0.7 Å of both atoms' shortest: F–Cd 1.4 per nm² at 2.30 Å, Ba–S 2.7 per nm² at 3.42–3.54 Å, Ba–Cd 1.4 per nm² at 4.13 Å", "structure": {"cell_A": [[4.145, 5.862, 0.0], [-8.29, 5.862, 0.0], [0.0, 0.0, 56.0]], "symbols": "Cd S Cd S Cd S Cd S Cd S Cd S Cd S Cd S Cd S Cd S Cd S Cd S Cd S Cd S Cd S Cd S Cd S Cd S Cd S Cd S Cd S Cd S Cd S Cd S Cd S Cd S Cd S Cd S Cd S Cd S Cd S Cd S Cd S F F F Ba Ti F F F F F F Ba Ti F F F F F F Ba Ti F F F F F F Ba Ti F F F F F F Ba Ti F F F F F F Ba Ti F F F F F F Ba Ti F F F F F F Ba Ti F F F F F F Ba Ti F F F F F F Ba Ti F F F F F F Ba Ti F F F F F F Ba Ti F F F", "substrate_atoms": 66, "positions_from_the_learned_potential_A": [[-4.14, 6.3, 8.03], [-2.06, 7.45, 7.38], [-2.07, 8.83, 9.48], [-4.14, 10.28, 9.65], [-4.14, 5.91, 11.71], [-2.07, 7.37, 11.62], [-2.07, 8.79, 13.72], [-4.15, 10.26, 13.72], [-4.15, 5.86, 15.79], [-2.07, 7.33, 15.79], [-2.07, 8.79, 17.87], [-4.15, 10.26, 17.87], [-4.15, 5.86, 19.94], [-2.07, 7.33, 19.94], [-2.07, 8.79, 22.01], [-4.15, 10.26, 22.01], [-4.19, 5.9, 24.07], [-2.12, 7.37, 24.16], [-2.17, 8.66, 26.46], [-4.09, 10.32, 26.23], [-4.29, 5.86, 28.06], [-2.13, 7.1, 28.47], [0.01, 0.44, 8.03], [-6.21, 7.45, 7.38], [2.08, 2.96, 9.48], [0.01, 4.42, 9.65], [0.0, 0.05, 11.71], [-6.21, 7.37, 11.62], [2.07, 2.93, 13.72], [0.0, 4.4, 13.72], [0.0, 0.0, 15.79], [-6.22, 7.33, 15.79], [2.07, 2.93, 17.87], [0.0, 4.4, 17.87], [0.0, 0.0, 19.94], [-6.22, 7.33, 19.94], [2.07, 2.93, 22.01], [0.0, 4.4, 22.01], [-8.25, 5.84, 24.1], [-6.23, 7.39, 24.11], [-6.15, 8.84, 26.24], [0.02, 4.37, 25.99], [-0.01, 0.53, 27.86], [-6.14, 7.54, 28.36], [0.01, 6.3, 8.03], [-2.06, 1.59, 7.38], [-2.07, 2.96, 9.48], [-4.14, 4.42, 9.65], [0.0, 5.91, 11.71], [-2.07, 1.51, 11.62], [-2.07, 2.93, 13.72], [-4.15, 4.4, 13.72], [0.0, 5.86, 15.79], [-2.07, 1.47, 15.79], [-2.07, 2.93, 17.87], [-4.15, 4.4, 17.87], [0.0, 5.86, 19.94], [-2.07, 1.47, 19.94], [-2.07, 2.93, 22.01], [-4.15, 4.4, 22.01], [-0.03, 5.95, 24.0], [2.1, 7.31, 24.02], [-2.14, 3.05, 26.02], [-4.31, 4.34, 26.05], [0.02, 6.26, 27.58], [-2.17, 1.71, 28.07], [1.77, 3.64, 48.62], [0.02, 6.62, 47.47], [-1.65, 4.28, 47.48], [-1.68, 1.66, 46.69], [-5.86, 9.02, 47.04], [0.65, 2.86, 46.33], [2.12, 4.93, 46.32], [-7.94, 6.09, 45.53], [-5.29, 8.61, 45.26], [-1.5, 3.09, 44.36], [1.18, 6.88, 44.36], [0.92, 4.22, 43.89], [-7.4, 5.71, 43.76], [3.29, 5.38, 43.21], [0.62, 1.6, 43.22], [-5.33, 8.63, 42.41], [-2.66, 2.36, 42.07], [1.15, 5.64, 41.29], [-0.36, 3.54, 41.3], [-0.6, 0.9, 40.69], [-0.6, 5.3, 40.69], [-6.5, 7.88, 40.09], [-4.99, 9.98, 40.08], [-2.68, 2.37, 39.32], [-0.02, 4.89, 38.97], [-0.35, 2.3, 38.2], [2.28, 6.07, 38.21], [2.04, 3.43, 37.59], [-2.1, 1.96, 37.6], [-3.85, 10.41, 36.99], [-6.49, 6.64, 36.99], [-0.04, 4.89, 36.22], [-1.52, 1.55, 35.87], [2.27, 4.81, 35.04], [0.8, 2.73, 35.07], [-7.73, 5.96, 34.53], [0.52, 4.49, 34.51], [-1.27, 4.23, 33.98], [0.28, 6.24, 33.87], [-1.56, 1.69, 33.07], [0.95, 4.01, 32.73], [0.8, 1.28, 31.98], [3.33, 5.24, 32.39], [-1.11, 5.59, 31.57], [-1.02, 1.04, 31.43], [1.39, 6.42, 30.99], [-0.91, 2.72, 30.7], [3.71, 5.79, 30.01], [-2.37, 6.57, 48.62], [-4.13, 9.55, 47.47], [-5.8, 7.21, 47.48], [-5.83, 4.6, 46.69], [-1.71, 6.09, 47.04], [-3.5, 5.79, 46.33], [-2.03, 7.86, 46.32], [-3.79, 3.16, 45.53], [-1.14, 5.67, 45.26], [-5.64, 6.02, 44.36], [-2.97, 9.81, 44.36], [-3.23, 7.15, 43.89], [-3.25, 2.77, 43.76], [-0.85, 8.31, 43.21], [-3.53, 4.53, 43.22], [-1.18, 5.7, 42.41], [-6.81, 5.29, 42.07], [-3.0, 8.57, 41.29], [-4.51, 6.48, 41.3], [-4.75, 3.83, 40.69], [-4.75, 8.23, 40.69], [-2.35, 4.95, 40.09], [-0.85, 7.05, 40.08], [-6.83, 5.3, 39.32], [-4.17, 7.82, 38.97], [-4.5, 5.23, 38.2], [-1.86, 9.0, 38.21], [-2.1, 6.36, 37.59], [-6.25, 4.89, 37.6], [0.29, 7.48, 36.99], [-2.35, 3.71, 36.99], [-4.19, 7.83, 36.22], [-5.67, 4.48, 35.87], [-1.85, 7.71, 35.06], [-3.37, 5.66, 35.06], [-3.63, 3.02, 34.47], [-3.61, 7.42, 34.51], [-5.36, 7.15, 33.9], [-3.82, 9.18, 33.93], [-5.61, 4.49, 33.05], [-3.04, 7.03, 32.75], [-3.3, 4.26, 31.92], [-0.73, 8.2, 31.71], [-5.21, 8.61, 31.5], [-5.13, 4.16, 31.28], [-2.72, 9.67, 30.81], [-5.06, 6.01, 30.97], [-4.5, 4.06, 29.51]], "relaxed_positions_A": [[-4.14, 6.3, 8.03], [-2.06, 7.45, 7.38], [-2.07, 8.83, 9.48], [-4.14, 10.28, 9.65], [-4.14, 5.91, 11.71], [-2.07, 7.37, 11.62], [-2.07, 8.79, 13.72], [-4.15, 10.26, 13.72], [-4.15, 5.86, 15.79], [-2.07, 7.33, 15.79], [-2.07, 8.79, 17.87], [-4.15, 10.26, 17.87], [-4.15, 5.86, 19.94], [-2.07, 7.33, 19.94], [-2.07, 8.79, 22.01], [-4.15, 10.26, 22.01], [-4.19, 5.9, 24.05], [-2.12, 7.38, 24.17], [-2.16, 8.67, 26.43], [-4.09, 10.32, 26.22], [-4.29, 5.91, 28.03], [-2.14, 7.13, 28.5], [0.01, 0.44, 8.03], [-6.21, 7.45, 7.38], [2.08, 2.96, 9.48], [0.01, 4.42, 9.65], [0.0, 0.05, 11.71], [-6.21, 7.37, 11.62], [2.07, 2.93, 13.72], [0.0, 4.4, 13.72], [0.0, 0.0, 15.79], [-6.22, 7.33, 15.79], [2.07, 2.93, 17.87], [0.0, 4.4, 17.87], [0.0, 0.0, 19.94], [-6.22, 7.33, 19.94], [2.07, 2.93, 22.01], [0.0, 4.4, 22.01], [-8.26, 5.85, 24.08], [-6.23, 7.39, 24.12], [-6.15, 8.85, 26.22], [0.01, 4.39, 26.01], [-0.03, 0.55, 27.82], [-6.16, 7.55, 28.37], [0.01, 6.3, 8.03], [-2.06, 1.59, 7.38], [-2.07, 2.96, 9.48], [-4.14, 4.42, 9.65], [0.0, 5.91, 11.71], [-2.07, 1.51, 11.62], [-2.07, 2.93, 13.72], [-4.15, 4.4, 13.72], [0.0, 5.86, 15.79], [-2.07, 1.47, 15.79], [-2.07, 2.93, 17.87], [-4.15, 4.4, 17.87], [0.0, 5.86, 19.94], [-2.07, 1.47, 19.94], [-2.07, 2.93, 22.01], [-4.15, 4.4, 22.01], [-0.03, 5.94, 23.99], [2.09, 7.32, 24.04], [-2.14, 3.06, 26.02], [-4.3, 4.37, 26.06], [0.02, 6.28, 27.59], [-2.17, 1.76, 28.13], [1.79, 3.63, 48.59], [0.03, 6.6, 47.45], [-1.64, 4.26, 47.45], [-1.67, 1.65, 46.67], [-5.84, 9.0, 47.01], [0.66, 2.85, 46.3], [2.13, 4.92, 46.29], [-7.92, 6.08, 45.5], [-5.27, 8.59, 45.24], [-1.48, 3.07, 44.33], [1.19, 6.86, 44.33], [0.93, 4.21, 43.87], [-7.38, 5.69, 43.74], [3.31, 5.37, 43.19], [0.63, 1.58, 43.19], [-5.31, 8.62, 42.39], [-2.65, 2.34, 42.04], [1.16, 5.62, 41.27], [-0.35, 3.53, 41.27], [-0.59, 0.88, 40.66], [-0.59, 5.28, 40.66], [-6.48, 7.87, 40.06], [-4.98, 9.96, 40.06], [-2.67, 2.35, 39.29], [-0.01, 4.87, 38.94], [-0.34, 2.29, 38.17], [2.3, 6.06, 38.18], [2.06, 3.41, 37.57], [-2.09, 1.94, 37.57], [-3.84, 10.4, 36.97], [-6.48, 6.63, 36.96], [-0.03, 4.88, 36.2], [-1.51, 1.54, 35.85], [2.28, 4.79, 35.03], [0.81, 2.72, 35.05], [-7.71, 5.94, 34.49], [0.53, 4.48, 34.48], [-1.25, 4.23, 33.95], [0.3, 6.23, 33.85], [-1.53, 1.67, 33.1], [0.97, 4.0, 32.71], [0.81, 1.27, 32.01], [3.33, 5.22, 32.39], [-1.1, 5.58, 31.51], [-1.0, 1.04, 31.44], [1.4, 6.42, 31.02], [-0.9, 2.75, 30.77], [3.75, 5.83, 30.02], [-2.36, 6.56, 48.59], [-4.11, 9.54, 47.45], [-5.78, 7.2, 47.45], [-5.81, 4.58, 46.67], [-1.7, 6.07, 47.01], [-3.48, 5.78, 46.3], [-2.01, 7.85, 46.29], [-3.78, 3.15, 45.5], [-1.13, 5.66, 45.24], [-5.63, 6.0, 44.33], [-2.96, 9.79, 44.33], [-3.21, 7.14, 43.87], [-3.24, 2.76, 43.74], [-0.84, 8.3, 43.19], [-3.51, 4.51, 43.19], [-1.17, 5.69, 42.39], [-6.79, 5.28, 42.04], [-2.98, 8.55, 41.27], [-4.49, 6.46, 41.27], [-4.73, 3.82, 40.66], [-4.73, 8.21, 40.66], [-2.34, 4.94, 40.06], [-0.83, 7.03, 40.06], [-6.81, 5.28, 39.29], [-4.15, 7.8, 38.94], [-4.48, 5.22, 38.17], [-1.85, 8.99, 38.18], [-2.09, 6.34, 37.57], [-6.23, 4.88, 37.57], [0.31, 7.46, 36.97], [-2.33, 3.7, 36.96], [-4.17, 7.81, 36.2], [-5.65, 4.47, 35.85], [-1.83, 7.69, 35.06], [-3.35, 5.64, 35.05], [-3.61, 3.01, 34.41], [-3.59, 7.41, 34.48], [-5.34, 7.14, 33.88], [-3.8, 9.17, 33.92], [-5.59, 4.48, 33.07], [-3.02, 7.01, 32.73], [-3.3, 4.27, 31.92], [-0.71, 8.2, 31.75], [-5.21, 8.6, 31.48], [-5.13, 4.15, 31.28], [-2.73, 9.65, 30.87], [-5.08, 6.0, 31.01], [-4.53, 4.06, 29.52]], "largest_force_eV_per_A": 0.008}, "run_times": ["structure search with the learned potential PET-MAD and D3 (162 atoms): 348 s on 16 vCPUs (AMD EPYC).", "r²SCAN+rVV10 potentials and edges of a bulk crystal in our DFT code, 2 runs (2 to 8 atoms): 5 to 13 s each on 16 vCPUs (AMD EPYC, Intel Xeon).", "HSE06 band edges of a bulk crystal in our DFT code, 2 runs (2 to 8 atoms): 7 s each on 16 vCPUs (AMD EPYC, Intel Xeon).", "r²SCAN+rVV10 relaxation of a slab in our DFT code, 3 runs (66 to 162 atoms): 29 to 392 s each on 16 vCPUs (AMD EPYC, Intel Xeon).", "r²SCAN+rVV10 single point of a slab in our DFT code, 3 runs (66 to 162 atoms): 41 to 494 s each on 16 vCPUs (AMD EPYC, Intel Xeon)."]}